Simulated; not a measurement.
{"series": "The ideal strength of hcp crystals in uniaxial strain normal to (1 1 -2 0)", "what_changes": "the crystal", "about": "These values are gathered from the members' own records, and the series may have further members that aren't given here. A pair of members is compared in the methods that have both. The methods disagree on it if two put it in opposite orders, each by more than any stated margin, and it's otherwise too close to tell if one is within that margin. Signs are counted likewise. A percentage is null where the mean size is within the margin. Agreement between methods doesn't show that they're right.", "quantities": [{"quantity": "the peak stress, in GPa", "methods_and_checks": ["The ideal strength is the first peak of the true stress against the engineering strain, along a path that keeps the cell's periodicity and the symmetry that the load leaves. It is an upper bound for a crystal with no defects, and real ones usually fail far below it. Each functional followed its own path in VASP 6.6.1 (a patched build). Values of this sort haven't been checked against measurements."], "members": [{"member": "hcp Co", "note": "In PBEsol the path becomes unstable at about 11.8% strain and 26.1 GPa, which is 75% of its highest stress, by a long elastic wave that runs along about (-0.3, -0.5, 0.8) in x, y and z and moves the atoms along (0.3, 0.5, 0.8). Beyond that the crystal would leave this path. It may fail there, or turn into a less symmetric form that carries more, which wasn't followed. The functionals peak at very different strains, so they may not fail in the same way. r²SCAN wrongly puts hcp Co 33 meV an atom above fcc, and in it the basal planes gain about 4 meV an atom by pairing up, even with no load. Where the load's symmetry allows, its path falls into that form, so an early peak of its own is probably the functional's fault.", "PBEsol": 34.7, "r2SCAN": 10.6, "RPBE": 27.4}, {"member": "hcp Ru", "note": "In r²SCAN the path becomes unstable at about 11.9% strain and 40.7 GPa, which is 90% of its highest stress, by a soft phonon at q = (0, 0.5, 0.5). Beyond that the crystal would leave this path. It may fail there, or turn into a less symmetric form that carries more, which wasn't followed.", "r2SCAN": 45.0, "PBEsol": 46.8, "RPBE": 39.3}], "agreement": {"margin": 0.2, "all methods": {"on_each_member's_sign": {"agree": 2, "disagree": 0}, "on_each_pair's_order": {"agree": 1, "disagree": 0}}, "r2SCAN against PBEsol": {"on_each_member's_sign": {"agree": 2, "disagree": 0}, "on_each_pair's_order": {"agree": 1, "disagree": 0}, "mean_difference": -12.9, "mean_absolute_difference_as_percent_of_the_mean_size": 31.8, "mean_absolute_difference_in_changes_between_members_as_percent_of_their_mean_size": 184.3}, "RPBE against PBEsol": {"on_each_member's_sign": {"agree": 2, "disagree": 0}, "on_each_pair's_order": {"agree": 1, "disagree": 0}, "mean_difference": -7.4, "mean_absolute_difference_as_percent_of_the_mean_size": 18.2, "mean_absolute_difference_in_changes_between_members_as_percent_of_their_mean_size": 1.7}}}, {"quantity": "the strain at the peak, in per cent", "methods_and_checks": ["The ideal strength is the first peak of the true stress against the engineering strain, along a path that keeps the cell's periodicity and the symmetry that the load leaves. It is an upper bound for a crystal with no defects, and real ones usually fail far below it. Each functional followed its own path in VASP 6.6.1 (a patched build). Values of this sort haven't been checked against measurements."], "members": [{"member": "hcp Co", "note": "In PBEsol the path becomes unstable at about 11.8% strain and 26.1 GPa, which is 75% of its highest stress, by a long elastic wave that runs along about (-0.3, -0.5, 0.8) in x, y and z and moves the atoms along (0.3, 0.5, 0.8). Beyond that the crystal would leave this path. It may fail there, or turn into a less symmetric form that carries more, which wasn't followed. The functionals peak at very different strains, so they may not fail in the same way. r²SCAN wrongly puts hcp Co 33 meV an atom above fcc, and in it the basal planes gain about 4 meV an atom by pairing up, even with no load. Where the load's symmetry allows, its path falls into that form, so an early peak of its own is probably the functional's fault.", "PBEsol": 54.0, "r2SCAN": 4.5, "RPBE": 63.0}, {"member": "hcp Ru", "note": "In r²SCAN the path becomes unstable at about 11.9% strain and 40.7 GPa, which is 90% of its highest stress, by a soft phonon at q = (0, 0.5, 0.5). Beyond that the crystal would leave this path. It may fail there, or turn into a less symmetric form that carries more, which wasn't followed.", "r2SCAN": 18.0, "PBEsol": 18.0, "RPBE": 18.0}], "agreement": {"margin": 2.0, "all methods": {"on_each_member's_sign": {"agree": 2, "disagree": 0}, "on_each_pair's_order": {"agree": 0, "disagree": 1}}, "r2SCAN against PBEsol": {"on_each_member's_sign": {"agree": 2, "disagree": 0}, "on_each_pair's_order": {"agree": 0, "disagree": 1}, "mean_difference": -24.8, "mean_absolute_difference_as_percent_of_the_mean_size": 68.8, "mean_absolute_difference_in_changes_between_members_as_percent_of_their_mean_size": 137.5}, "RPBE against PBEsol": {"on_each_member's_sign": {"agree": 2, "disagree": 0}, "on_each_pair's_order": {"agree": 1, "disagree": 0}, "mean_difference": 4.5, "mean_absolute_difference_as_percent_of_the_mean_size": 12.5, "mean_absolute_difference_in_changes_between_members_as_percent_of_their_mean_size": 25.0}}}]}